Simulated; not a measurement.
{"property": "local vibrational modes of a defect", "host": "zinc-blende GaAs", "formula": "GaAs", "defect": "Be on a site of Ga paired with Si on a site of Ga", "symbol": "Be_Ga–Si_Ga", "charge": "0", "space_group_of_the_host": "F-43m", "series": ["Local modes of Be on a site of Ga paired with another defect, in zinc-blende GaAs", "Local modes of Be_Ga–Si_Ga in zinc-blende GaAs, by charge", "Local modes of Be_Ga–Si_Ga(0) across hosts"], "method": "Every value is calculated by DFT, and not measured, in the plane-wave PAW program VASP 6.6.1, and is in the meta-GGA r²SCAN unless it's under another method's name. The cell has 64 sites, on the lattice of r²SCAN in our DFT code, with a shifted 2×2×2 k-mesh, a cutoff of 500 eV and the PAW files As_GW, Be, Ga_d_GW and Si. Each run began with a rough one in PBEsol. The form and spin that it starts from were the lowest at this charge in HSE06, in a search of many sites, shapes and spins in our DFT code, on an earlier build, in which this charge is stable for some Fermi levels. That leaves out states whose carrier spreads into the host's bands. Such a search misses a lower form in about 4% of cases. r²SCAN relaxed that start, and moved each light atom (Be#1 and Si#2) by ±0.02 Å along three axes. The other force constants began as the perfect supercell's in r²SCAN, with guessed springs for new bonds. Those that a local mode needs were then calculated, by further moves along it, until at least 95% of it lay along calculated moves. That analysis is by our own code. To compare methods, r²SCAN, the screened hybrid HSE06 and the GGAs PBEsol and RPBE were each set to relax the defect in a cell of 64 sites with one k-point, and to move it there along the highest of those modes, up to three (only the highest of a degenerate set), allowing for a small change in their shape. All keep that one lattice. Each method's own would change its values. There is no dispersion term, spin–orbit coupling, temperature or zero-point expansion of the lattice.", "lab_check": "For modes of heavier atoms, r²SCAN passed a check against 45 measured lines in semiconductors, with none in an oxide. It found no mode for one. Its harmonic values of the rest were 2.0% off on average and 9% at worst, and its changes between defects in one host were 8% off, with the right sign in 269 of the 270 that were over 3%. HSE06 was about 2% off, and PBEsol and RPBE 3 to 4% too low. Over both H and heavier atoms, 45 isotope shifts were 4.6% off. Most of the measured lines were read in abstracts, reviews and tables, and no mode in a gap of the host's bands was among them.", "known_error": "No larger cell was tried in this host. In silicon, a cell of this size with this k-mesh mostly gave wavenumbers up to 3% lower than one of 216 sites, and another structure for H beside Pt or Ag. Harder PAW files at 950 eV changed 115 defects' modes by 0.5% on average and 7% at most. Moving every atom changed three defects' by at most 0.2%. A mode near a band's edge can count as local in one cell and not in another, and one can be missed if it's weakly localised, above all in a gap, or if it lies mostly on a displaced neighbour. Under 1,000 cm⁻¹ HSE06's values, which come from its forces, are now and then rough. ", "definitions": "A local mode here lies outside the perfect crystal's phonon bands (over 1% above their top, or in a gap and 2.5% clear of them), and has at least 30% of its kinetic energy on the light atoms and their neighbours. The defect's other atoms may have modes of their own, which are given apart, and only where they were calculated and lie over 2% above the bands. The point group is that of the atoms within about 3 Å of the defect, to 0.05 Å. Modes that it makes degenerate are given as one, at their mean, since the cell's shape and its k-points can split them, and can lower the point group too. Wavenumbers are harmonic unless they're called anharmonic, and are for each element's commonest isotope. Whether a mode shows in infrared absorption or Raman scattering isn't calculated. A light atom's force constants and own wavenumbers are with every other atom held, along its three principal axes, and aren't lines of a spectrum. Its quartiles are those of the wavenumbers among which its kinetic energy along that axis is shared once all atoms move. Inside the host's bands these are rough, since they rest mostly on the perfect crystal's force constants, and are no sharp lines. A small v is a vacancy.", "structure_in_r²SCAN": {"shape": "One Be lies on a 4-fold site of Ga, with 4 As at 2.28 to 2.34 Å. One Si lies on a 4-fold site of Ga, with 4 As at 2.40 to 2.41 Å. Those two atoms are 3.96 Å apart.", "point_group": "Cs", "atoms_Å": {"Be#1": "0.000 0.000 0.000", "Si#2": "-2.798 2.799 -0.042", "As#3": "-1.312 -1.343 1.298", "As#4": "1.343 1.313 1.298", "As#5": "1.322 -1.321 -1.353", "As#6": "-1.365 1.366 -1.324", "As#7": "-1.440 4.200 1.357", "As#8": "-4.200 1.440 1.357", "As#9": "-4.201 4.202 -1.406"}, "largest_force_left_eV/Å": 0.006}, "electrons_in_r²SCAN": {"net_spin_μB": 0, "least_gap_within_one_spin_at_the_k_point_eV": 1.63, "energies_of_other_net_spins_above_it_unrelaxed_with_64_sites_and_one_k_point_eV": {"2 μB": 1.57}}, "top_of_the_host's_phonon_bands_in_r²SCAN": "285 cm⁻¹, from the force constants of a perfect cell of 216 sites. Those lack the long-range field of the longest longitudinal optical waves, which may lie higher, or in a gap. Without that field a gap among the optical bands can also close, and a mode in it then isn't listed.", "local_modes": [{"r²SCAN_wavenumber_cm⁻¹": 483, "degeneracy": 1, "lies": "69% above the host's phonon bands", "shares_of_its_kinetic_energy": {"Be#1": 0.93, "As#3": 0.03, "As#4": 0.03}, "moves_for_a_longest_of_1": {"Be#1": "-0.71 -0.71 0.00", "As#3": "0.04 0.04 -0.03", "As#4": "0.04 0.04 0.03"}, "changes_of_bonds_with_those_moves": {"Be#1–As#4": 0.88, "Be#1–As#3": -0.88}, "direction_of_Be#1's_move": "0° from a ⟨110⟩ direction", "by_method_with_64_sites_and_one_k_point_cm⁻¹": {"r²SCAN": 492, "HSE06": 490, "PBEsol": 487, "RPBE": 523}, "methods'_range_as_%_of_their_mean": 7.2}, {"r²SCAN_wavenumber_cm⁻¹": 469, "degeneracy": 1, "lies": "65% above the host's phonon bands", "shares_of_its_kinetic_energy": {"Be#1": 0.93, "As#5": 0.03}, "moves_for_a_longest_of_1": {"Be#1": "-0.22 0.21 0.95", "Si#2": "0.00 0.00 0.05", "As#5": "0.03 -0.03 -0.04"}, "changes_of_bonds_with_those_moves": {"Be#1–As#4": -0.58, "Be#1–As#3": -0.58, "Be#1–As#5": 0.86, "Be#1–As#6": 0.31}, "direction_of_Be#1's_move": "18° from a ⟨100⟩ direction", "by_method_with_64_sites_and_one_k_point_cm⁻¹": {"r²SCAN": 467, "HSE06": 484, "PBEsol": 488, "RPBE": 507}, "methods'_range_as_%_of_their_mean": 8.3}, {"r²SCAN_wavenumber_cm⁻¹": 436, "degeneracy": 1, "lies": "53% above the host's phonon bands", "shares_of_its_kinetic_energy": {"Be#1": 0.92, "As#6": 0.03, "As#5": 0.02}, "moves_for_a_longest_of_1": {"Be#1": "0.68 -0.68 0.29", "Si#2": "-0.03 0.03 0.06", "As#5": "-0.03 0.03 0.02", "As#6": "-0.03 0.03 -0.04"}, "changes_of_bonds_with_those_moves": {"Be#1–As#4": -0.19, "Be#1–As#3": -0.19, "Be#1–As#5": -0.65, "Be#1–As#6": 1.02}, "direction_of_Be#1's_move": "17° from a ⟨110⟩ direction", "by_method_with_64_sites_and_one_k_point_cm⁻¹": {"r²SCAN": 428, "HSE06": 436, "PBEsol": 422, "RPBE": 454}, "methods'_range_as_%_of_their_mean": 7.4}, {"r²SCAN_wavenumber_cm⁻¹": 373, "degeneracy": 1, "lies": "31% above the host's phonon bands", "shares_of_its_kinetic_energy": {"Si#2": 0.81, "As#6": 0.1, "As#9": 0.05}, "moves_for_a_longest_of_1": {"Be#1": "-0.07 0.07 -0.05", "Si#2": "-0.70 0.70 0.14", "As#6": "0.14 -0.14 -0.08", "As#7": "0.03 -0.05 -0.02", "As#8": "0.04 -0.03 -0.02", "As#9": "0.10 -0.10 0.06"}, "changes_of_bonds_with_those_moves": {"Be#1–As#6": -0.23, "Si#2–As#6": 1.12, "Si#2–As#7": -0.12, "Si#2–As#8": -0.11, "Si#2–As#9": -0.89}, "direction_of_Si#2's_move": "8° from a ⟨110⟩ direction", "isotopes_in_r²SCAN": [{"change": "³⁰Si in place of ²⁸Si at Si#2", "wavenumber_cm⁻¹": 363, "shift_cm⁻¹": -10.2}]}, {"r²SCAN_wavenumber_cm⁻¹": 369, "degeneracy": 1, "lies": "29% above the host's phonon bands", "shares_of_its_kinetic_energy": {"Si#2": 0.82, "As#7": 0.07, "As#8": 0.07}, "moves_for_a_longest_of_1": {"Si#2": "-0.71 -0.71 0.00", "As#6": "0.04 0.04 0.00", "As#7": "0.11 0.12 0.08", "As#8": "0.12 0.11 -0.08", "As#9": "0.04 0.04 0.00"}, "changes_of_bonds_with_those_moves": {"Si#2–As#7": 1.0, "Si#2–As#8": -0.99}, "direction_of_Si#2's_move": "0° from a ⟨110⟩ direction", "isotopes_in_r²SCAN": [{"change": "³⁰Si in place of ²⁸Si at Si#2", "wavenumber_cm⁻¹": 359, "shift_cm⁻¹": -10.1}]}, {"r²SCAN_wavenumber_cm⁻¹": 364, "degeneracy": 1, "lies": "28% above the host's phonon bands", "shares_of_its_kinetic_energy": {"Si#2": 0.8, "As#9": 0.06, "As#8": 0.05, "As#7": 0.04}, "moves_for_a_longest_of_1": {"Be#1": "-0.09 0.09 -0.22", "Si#2": "0.10 -0.11 0.99", "As#6": "0.05 -0.05 -0.06", "As#7": "-0.06 -0.06 -0.12", "As#8": "0.06 0.06 -0.12", "As#9": "-0.08 0.08 -0.12"}, "changes_of_bonds_with_those_moves": {"Be#1–As#4": 0.15, "Be#1–As#3": 0.15, "Be#1–As#6": -0.25, "Si#2–As#6": 0.5, "Si#2–As#7": -0.71, "Si#2–As#8": -0.72, "Si#2–As#9": 0.84}, "direction_of_Si#2's_move": "8° from a ⟨100⟩ direction", "isotopes_in_r²SCAN": [{"change": "³⁰Si in place of ²⁸Si at Si#2", "wavenumber_cm⁻¹": 354, "shift_cm⁻¹": -9.8}]}], "light_atoms_in_r²SCAN": [{"atom": "Be#1", "neighbours_Å": {"As#4": 2.283, "As#3": 2.283, "As#5": 2.307, "As#6": 2.342}, "principal_axes": [{"axis": "0.71 0.71 0.00", "force_constant_eV/Å²": 7.25, "own_wavenumber_cm⁻¹": 468, "quartiles_cm⁻¹": [480, 480, 480]}, {"axis": "-0.23 0.23 0.95", "force_constant_eV/Å²": 6.85, "own_wavenumber_cm⁻¹": 455, "quartiles_cm⁻¹": [470, 470, 470]}, {"axis": "-0.67 0.67 -0.33", "force_constant_eV/Å²": 5.87, "own_wavenumber_cm⁻¹": 421, "quartiles_cm⁻¹": [440, 440, 440]}]}, {"atom": "Si#2", "neighbours_Å": {"As#6": 2.398, "As#7": 2.402, "As#8": 2.402, "As#9": 2.408}, "principal_axes": [{"axis": "-0.68 0.69 0.24", "force_constant_eV/Å²": 12.1, "own_wavenumber_cm⁻¹": 343, "quartiles_cm⁻¹": [370, 370, 370]}, {"axis": "0.71 0.70 0.01", "force_constant_eV/Å²": 11.8, "own_wavenumber_cm⁻¹": 339, "quartiles_cm⁻¹": [370, 370, 370]}, {"axis": "0.16 -0.18 0.97", "force_constant_eV/Å²": 11.6, "own_wavenumber_cm⁻¹": 336, "quartiles_cm⁻¹": [360, 360, 360]}]}], "bonds_by_method_with_64_sites_and_one_k_point_Å": {"mean from Be#1 to As#4, As#3, As#5 and As#6": {"r²SCAN": 2.304, "HSE06": 2.297, "PBEsol": 2.29, "RPBE": 2.274}, "mean from Si#2 to As#6, As#7, As#8 and As#9": {"r²SCAN": 2.403, "HSE06": 2.399, "PBEsol": 2.41, "RPBE": 2.401}}, "host_crystal": {"primitive_cell_Å": ["2.8340 -2.8341 0.0000", "-2.8340 0.0000 -2.8340", "2.8340 2.8341 0.0000"], "supercell_matrices": {"64 sites": [[2, 4, 2], [2, 0, 2], [2, 0, -2]]}}, "run_times": ["r²SCAN relaxation, force constants and local modes, in VASP, in the small cell, on a 2×2×2 k-mesh (64 atoms): 4,699 s on 32 vCPUs (Intel Xeon).", "r²SCAN relaxation and displacements, in VASP, in the small cell (64 atoms): 672 s on 16 vCPUs (AMD EPYC).", "HSE06 relaxation and displacements, in VASP, in the small cell (64 atoms): 1,561 s on 32 vCPUs (AMD EPYC).", "PBEsol relaxation and displacements, in VASP, in the small cell (64 atoms): 516 s on 16 vCPUs (AMD EPYC).", "RPBE relaxation and displacements, in VASP, in the small cell (64 atoms): 327 s on 16 vCPUs (Intel Xeon).", "r²SCAN single point at another spin, in VASP, in the small cell (64 atoms): 107 s on 32 vCPUs (AMD EPYC)."]}